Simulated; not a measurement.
{"series": "Wet etching by ClO⁻, as an oxidant, with 3 further water molecules: Ge–H, with H or GeH₃ on the centre", "what_changes": "the number of GeH₃ groups on the centre", "about": "These values are gathered from the members' own records, and the series may have further members that aren't given here. A pair of members is compared in the methods that have both. The methods disagree on it if two put it in opposite orders, each by more than any stated margin, and it's otherwise too close to tell if one is within that margin. Signs are counted likewise. A percentage is null where the mean size is within the margin. Agreement between methods doesn't show that they're right.", "quantities": [{"quantity": "the free-energy barrier at 25 °C, in kJ/mol, as the largest rise from the separate reactants, their complex or an intermediate", "methods_and_checks": ["Each cluster is a free molecule, whose name gives the bond that breaks after a dash, or as atoms 1 and 2 of its SMILES, and one step's rate isn't a film's etch rate. The functionals' values are def2-TZVPD single points by PySCF 2.15.1, in SMD water unless another continuum is named, on B3LYP-D4's structures, which a learned potential proposed, and with B3LYP-D4's vibrations. Any CCSD(T) is Psi4 1.11's DLPNO, with MP2's correction to the basis limit and ωB97M-V's solvation. The separate reactants are the cluster alone, and the etchant with its waters, each at 1 mol/L but for water, which is pure. Every method's barrier is along the path whose top is the lowest found by ωB97M-V, though it may start from a minimum beside that path, and every method's highest free energy is on that same path, which needn't be the lowest by the other methods. These calculations missed their check against measurements. ωB97M-V's barriers are 13 kJ/mol (17%) off on average for molecules in water, and order 49 of 53 clearly different pairs rightly, but its differences are about as far off as the measured ones are large. Against films' etch rates it's 27 kJ/mol (30%) off for Si, Ge and their compounds, and 44 (54%) too low for metals' oxides. It orders only 24 of 35 clear pairs of films rightly, and wrongly makes nitride faster than silica in dilute HF, and Ge slower than Si in H₂O₂.", "The products' complex is the lowest oxidised form that was found, which may lie further steps beyond the last saddle.", "The search sought only the transfer of the oxidant's O, and not of its Cl, which may be much faster."], "members": [{"member": "GeH₃–H", "note": "Oxidation in one step. Its record lists a doubt.", "ωB97M-V": 134.8, "PBE0-D3(BJ)": 107.4, "r²SCAN-D4": 80.7, "LC-ωPBE-D3(BJ)": 160.7, "CCSD(T)": 124.3, "ωB97M-V in C-PCM": 131.9}, {"member": "GeH₂(GeH₃)–H", "note": "Oxidation in one step. Its record lists a doubt.", "ωB97M-V": 133.8, "PBE0-D3(BJ)": 105.7, "r²SCAN-D4": 79.1, "LC-ωPBE-D3(BJ)": 158.6, "ωB97M-V in C-PCM": 141.3}, {"member": "GeH(GeH₃)₂–H", "note": "Oxidation in one step. Its record lists a doubt.", "ωB97M-V": 128.7, "PBE0-D3(BJ)": 101.3, "r²SCAN-D4": 75.6, "LC-ωPBE-D3(BJ)": 152.3, "ωB97M-V in C-PCM": 136.4}, {"member": "Ge(GeH₃)₃–H", "note": "Oxidation in one step. Its record lists a doubt.", "ωB97M-V": 108.9, "PBE0-D3(BJ)": 84.4, "r²SCAN-D4": 58.5, "LC-ωPBE-D3(BJ)": 130.0, "ωB97M-V in C-PCM": 115.6}], "agreement": {"margin": 4.0, "all methods": {"on_each_member's_sign": {"agree": 4, "disagree": 0}, "on_each_pair's_order": {"agree": 3, "disagree": 1, "too_close_to_tell": 2}}, "PBE0-D3(BJ) against ωB97M-V": {"on_each_member's_sign": {"agree": 4, "disagree": 0}, "on_each_pair's_order": {"agree": 5, "disagree": 0, "too_close_to_tell": 1}, "mean_difference": -26.9, "mean_absolute_difference_as_percent_of_the_mean_size": 21.2, "mean_absolute_difference_in_changes_between_members_as_percent_of_their_mean_size": 13.0}, "r²SCAN-D4 against ωB97M-V": {"on_each_member's_sign": {"agree": 4, "disagree": 0}, "on_each_pair's_order": {"agree": 4, "disagree": 0, "too_close_to_tell": 2}, "mean_difference": -53.1, "mean_absolute_difference_as_percent_of_the_mean_size": 41.9, "mean_absolute_difference_in_changes_between_members_as_percent_of_their_mean_size": 16.8}, "LC-ωPBE-D3(BJ) against ωB97M-V": {"on_each_member's_sign": {"agree": 4, "disagree": 0}, "on_each_pair's_order": {"agree": 5, "disagree": 0, "too_close_to_tell": 1}, "mean_difference": 23.8, "mean_absolute_difference_as_percent_of_the_mean_size": 18.8, "mean_absolute_difference_in_changes_between_members_as_percent_of_their_mean_size": 18.8}, "ωB97M-V in C-PCM against ωB97M-V": {"on_each_member's_sign": {"agree": 4, "disagree": 0}, "on_each_pair's_order": {"agree": 4, "disagree": 1, "too_close_to_tell": 1}, "mean_difference": 4.75, "mean_absolute_difference_as_percent_of_the_mean_size": 4.9, "mean_absolute_difference_in_changes_between_members_as_percent_of_their_mean_size": 39.4}}}, {"quantity": "the path's highest free energy above the separate reactants at 25 °C, in kJ/mol", "methods_and_checks": ["Each cluster is a free molecule, whose name gives the bond that breaks after a dash, or as atoms 1 and 2 of its SMILES, and one step's rate isn't a film's etch rate. The functionals' values are def2-TZVPD single points by PySCF 2.15.1, in SMD water unless another continuum is named, on B3LYP-D4's structures, which a learned potential proposed, and with B3LYP-D4's vibrations. Any CCSD(T) is Psi4 1.11's DLPNO, with MP2's correction to the basis limit and ωB97M-V's solvation. The separate reactants are the cluster alone, and the etchant with its waters, each at 1 mol/L but for water, which is pure. Every method's barrier is along the path whose top is the lowest found by ωB97M-V, though it may start from a minimum beside that path, and every method's highest free energy is on that same path, which needn't be the lowest by the other methods. These calculations missed their check against measurements. ωB97M-V's barriers are 13 kJ/mol (17%) off on average for molecules in water, and order 49 of 53 clearly different pairs rightly, but its differences are about as far off as the measured ones are large. Against films' etch rates it's 27 kJ/mol (30%) off for Si, Ge and their compounds, and 44 (54%) too low for metals' oxides. It orders only 24 of 35 clear pairs of films rightly, and wrongly makes nitride faster than silica in dilute HF, and Ge slower than Si in H₂O₂.", "The products' complex is the lowest oxidised form that was found, which may lie further steps beyond the last saddle.", "The search sought only the transfer of the oxidant's O, and not of its Cl, which may be much faster."], "members": [{"member": "GeH₃–H", "ωB97M-V": 134.8, "PBE0-D3(BJ)": 107.4, "r²SCAN-D4": 80.7, "LC-ωPBE-D3(BJ)": 160.7, "CCSD(T)": 124.3, "ωB97M-V in C-PCM": 131.9}, {"member": "GeH₂(GeH₃)–H", "ωB97M-V": 133.8, "PBE0-D3(BJ)": 105.7, "r²SCAN-D4": 79.1, "LC-ωPBE-D3(BJ)": 158.6, "ωB97M-V in C-PCM": 141.3}, {"member": "GeH(GeH₃)₂–H", "ωB97M-V": 128.7, "PBE0-D3(BJ)": 101.3, "r²SCAN-D4": 75.6, "LC-ωPBE-D3(BJ)": 152.3, "ωB97M-V in C-PCM": 136.4}, {"member": "Ge(GeH₃)₃–H", "ωB97M-V": 108.9, "PBE0-D3(BJ)": 84.4, "r²SCAN-D4": 58.5, "LC-ωPBE-D3(BJ)": 130.0, "ωB97M-V in C-PCM": 115.6}], "agreement": {"margin": 4.0, "all methods": {"on_each_member's_sign": {"agree": 4, "disagree": 0}, "on_each_pair's_order": {"agree": 3, "disagree": 1, "too_close_to_tell": 2}}, "PBE0-D3(BJ) against ωB97M-V": {"on_each_member's_sign": {"agree": 4, "disagree": 0}, "on_each_pair's_order": {"agree": 5, "disagree": 0, "too_close_to_tell": 1}, "mean_difference": -26.9, "mean_absolute_difference_as_percent_of_the_mean_size": 21.2, "mean_absolute_difference_in_changes_between_members_as_percent_of_their_mean_size": 13.0}, "r²SCAN-D4 against ωB97M-V": {"on_each_member's_sign": {"agree": 4, "disagree": 0}, "on_each_pair's_order": {"agree": 4, "disagree": 0, "too_close_to_tell": 2}, "mean_difference": -53.1, "mean_absolute_difference_as_percent_of_the_mean_size": 41.9, "mean_absolute_difference_in_changes_between_members_as_percent_of_their_mean_size": 16.8}, "LC-ωPBE-D3(BJ) against ωB97M-V": {"on_each_member's_sign": {"agree": 4, "disagree": 0}, "on_each_pair's_order": {"agree": 5, "disagree": 0, "too_close_to_tell": 1}, "mean_difference": 23.8, "mean_absolute_difference_as_percent_of_the_mean_size": 18.8, "mean_absolute_difference_in_changes_between_members_as_percent_of_their_mean_size": 18.8}, "ωB97M-V in C-PCM against ωB97M-V": {"on_each_member's_sign": {"agree": 4, "disagree": 0}, "on_each_pair's_order": {"agree": 4, "disagree": 1, "too_close_to_tell": 1}, "mean_difference": 4.75, "mean_absolute_difference_as_percent_of_the_mean_size": 4.9, "mean_absolute_difference_in_changes_between_members_as_percent_of_their_mean_size": 39.4}}}]}